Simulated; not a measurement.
{"formula": "Fr3Ru2O8", "space_group": "R-3m", "property": "magnetic ordering temperature, exchange couplings and magnons", "method": {"name": "r²SCAN linear response, with a classical Monte Carlo", "program": "The DFT code and UppASD 6.0.2"}, "notes": ["These values belong to the calculated collinear order, which may well not be the real one, and another order would have others.", "The spins are turned slightly, with all the electrons free to relax, and the energy is mapped on E = −Σ J e·e over pairs of unit vectors, so a positive J favours parallel spins.", "The Curie–Weiss temperature is much rougher than an ordering temperature, and can have the wrong sign where couplings compete.", "A coupling's neighbours are the number of such pairs that an atom of its first site has, on average.", "An element's sites are numbered as they come in the structure.", "The values leave out spin–orbit coupling.", "The remaining notes are on the crystal's structure and ground state.", "Nearly all the compounds of Fr from which the hull is built are copies of like elements' compounds, so a missing competing phase is likelier than usual.", "Without a U, r²SCAN can turn an insulating oxide or halide with moments into a metal.", "The magnetic orders were compared without spin–orbit coupling, which is strong on Ru, and can change which is lowest.", "r²SCAN can give a metal moments that are too large, or that the real one lacks, and can choose the wrong order."], "caution": "Some of these results are doubtful; see the notes after them.", "values": {"curie_temperature_K": 20, "mean_field_temperature_K": 30, "curie_weiss_temperature_K": 30, "model_keeps_the_order": true, "magnon_bandwidth_meV": 18, "spin_wave_stiffness_meV_Å2": 44, "exchange_stiffness_pJ_per_m": 0.18, "mean_spins_with_what_they_induce_μB": {"Ru": 1.5}, "chief_couplings": [{"pair": "Ru–Ru", "distance_Å": 4.38, "neighbours": 1, "J_meV": 3.72}, {"pair": "Ru–Ru", "distance_Å": 5.17, "neighbours": 2, "J_meV": 0.56}, {"pair": "Ru–Ru", "distance_Å": 5.17, "neighbours": 1, "J_meV": 0.26}, {"pair": "Ru–Ru", "distance_Å": 6.49, "neighbours": 4, "J_meV": 0.35}, {"pair": "Ru–Ru", "distance_Å": 6.49, "neighbours": 2, "J_meV": 0.16}, {"pair": "Ru–Ru", "distance_Å": 7.83, "neighbours": 2, "J_meV": -0.1}, {"pair": "Ru–Ru", "distance_Å": 7.83, "neighbours": 4, "J_meV": -0.05}, {"pair": "Ru–Ru", "distance_Å": 8.3, "neighbours": 1, "J_meV": 1.24}, {"pair": "Ru–Ru", "distance_Å": 8.3, "neighbours": 2, "J_meV": 0.19}, {"pair": "Ru–Ru", "distance_Å": 8.78, "neighbours": 4, "J_meV": -0.04}, {"pair": "Ru–Ru", "distance_Å": 8.78, "neighbours": 2, "J_meV": 0.0}]}, "structure": {"cell": {"a": 6.49, "c": 23.836}, "sites": [["Fr", "3a", 0, 0, 0], ["Fr", "6c", 0, 0, 0.2038], ["Ru", "6c", 0, 0, 0.408], ["O", "6c", 0, 0, 0.335], ["O", "18h", 0.1465, 0.8535, 0.567]], "relaxed_in": "r²SCAN", "starting_structure": "a guess, made by putting other elements into another crystal's structure, with its cell estimated from like compounds, by learned potentials and a fit to DFT's volumes"}, "ground_state": {"method": "r²SCAN", "program": "dft", "energy_above_hull_meV_per_atom": 0, "magnetic_order": "ferromagnetic", "kind_of_order_is_decided_in_this_method": false}, "notes_on_the_results": {"notes": ["An oxide or a halide without a gap is often a false metal, whose couplings can be far from the real crystal's.", "In this calculation it is a metal. The moments on O1 (0.17 μB) and O2 (0.17 μB) count as induced, and not as spins. Induced moments are by Hirshfeld's partitioning.", "All of one atom's couplings add up to: Ru +7.76 meV. The model fades them out between 12 and 24 Å, and each sum is of the faded ones, though the chief couplings are given whole. Pairs that the crystal's symmetry relates have different couplings in this order, which no Heisenberg model on a rigid lattice would give. One cause may be that the order strains the cell, so that the pairs' lengths differ from those listed by up to 0.03 Å. The couplings are therefore averaged for all but the magnons, and then add up to: Ru +7.76 meV.", "In the model this order is stable against every small turn, so no spiral, canting or other order lies lower.", "The magnons are from linear spin-wave theory without anisotropy. Their stiffness is the geometric mean of three principal values that run from 27 to 83 meV Å². The higher magnons would be broadened by the electrons' spin flips.", "The response is on a k-mesh of 320 points, with a smearing of 0.1 eV.", "A metal's distant couplings converge slowly. In our test on 142 metals of up to 16 atoms, by the force theorem, a k-mesh 1.5 times as fine, with the couplings faded out by 36 Å, changed the mean-field temperature by a median 1%. It changed those stiffnesses and magnon speeds that we would give as values by a median 3%, and one in ten by over 14%, and it reversed the order's stability against small turns in 9 of the metals.", "The remaining notes are on the crystal's structure and ground state.", "The magnetic order is undecided, since the lowest states are too close to rank with confidence.", "A distortion to a lower symmetry strains the crystal by up to 0.3% and shifts atoms by up to 0.06 Å, which is averaged out in the structure that is given."]}, "run_times": {"this_property": ["r²SCAN single point (13 atoms, 63 k-points, spin-polarised, light settings): 25 s on 4 vCPUs (AMD EPYC).", "r²SCAN single point with exchange couplings (13 atoms, 320 k-points, spin-polarised): 3.0 min on 16 vCPUs (Intel Xeon).", "UppASD, classical Heisenberg Monte Carlo temperature scan with the model's ground state and spin waves (2 spins and 406 couplings per cell, supercells of some thousands of spins): 95 s on 2 vCPUs (AMD EPYC).", "Together these used 54 vCPU-minutes."]}}